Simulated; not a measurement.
{"formula": "Mg2ZnIn3", "space_group": "Cm", "property": "plasma frequency and Fermi velocity", "method": {"name": "r²SCAN", "program": "The DFT code and BoltzTraP2 26.3.1", "known_error": "In our tests on 28 metals, its plasma frequencies missed the measured ones by 13% in the median and were mostly too high, most of all in the magnets Fe and FeSn, at 1.7 and 2.6 times the measured."}, "notes": ["BoltzTraP2 interpolated the bands from 3217 irreducible k-points. The sums over the Fermi surface are at 300 K, without spin–orbit coupling. The plasma frequency is Drude's, unscreened. All electrons are taken to have one mean free path λ, which isn't calculated. Correlations that make electrons heavier are left out."], "caution": "The crystal's structure or ground state is in some doubt; see the notes after the results.", "values": {"plasma_frequency_eV": 8.3, "rms_fermi_velocity_1e5_m_per_s": 13.1, "resistivity_times_mean_free_path_1e-16_ohm_m2": 9.67, "lowest_plasma_frequency_eV": 7.55, "highest_plasma_frequency_eV": 9.1, "resistivity_times_mean_free_path_along_best_axis_1e-16_ohm_m2": 8.32, "resistivity_times_mean_free_path_along_worst_axis_1e-16_ohm_m2": 11.2}, "structure": {"cell": {"a": 10.538, "b": 4.473, "c": 6.409, "beta": 117.56}, "sites": [["Mg", "2a", 0, 0, 0], ["Mg", "2a", 0.048, 0, 0.5479], ["Zn", "2a", 0.3815, 0, 0.6498], ["In", "2a", 0.375, 0, 0.1808], ["In", "2a", 0.677, 0, 0.9217], ["In", "2a", 0.7158, 0, 0.4414]], "relaxed_in": "r²SCAN", "starting_structure": "a guess, made by putting other elements into a structure that a learned potential had relaxed, and scaling its cell"}, "ground_state": {"method": "r²SCAN", "program": "dft", "energy_above_hull_meV_per_atom": 84, "magnetic_order": "none"}, "notes_on_the_results": {"notes": ["The plasma frequency is 9.10 eV at 2° from the normal to the bc plane, 8.17 at 2° from c and 7.55 along b, with a root mean square of 8.30. On their own k-mesh, these sums have 0.34 states per eV and atom at the Fermi level.", "The resistivity times λ is 8.32 × 10⁻¹⁶ Ω m² at 5° from the normal to the bc plane, 9.95 at 5° from c and 11.2 along b, with a harmonic mean of 9.67.", "The remaining notes are on the crystal's structure and ground state.", "The crystal's relaxation moved far from the starting structure."]}, "run_times": {"this_property": ["r²SCAN single point with band energies, 8 runs (6 atoms, 360 k-points): from 10 s (bands at 164 k-points) to 25 s (bands at 1,171 k-points) on 16 vCPUs (AMD EPYC), summing to 2.4 min.", "BoltzTraP2, band interpolation and Boltzmann transport, 3 runs (6 atoms, 6 bands): from 11 s (164 irreducible k-points) to 22 s (1,171 irreducible k-points) on 4 vCPUs (AMD EPYC), summing to 45 s.", "BoltzTraP2, band interpolation and Boltzmann transport (6 atoms, 6 bands, 3,217 irreducible k-points): 30 s on 32 vCPUs (Intel Xeon).", "Together these used 57 vCPU-minutes."]}}